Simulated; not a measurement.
{"title": "Ordered monolayers of R–SO₃H (R = octadecyl) on bare TiN(100)", "method": "Plane-wave PAW DFT in VASP 6.6.1, at 0 K with no vibrations. rev-vdW-DF2 relaxed the structures, and r²SCAN+rVV10, optB88-vdW and BEEF-vdW are single points on those. The three vdW-DFs use VASP's recommended PAW datasets at 500 eV, and r²SCAN+rVV10 harder ones at 600 eV. The single points have real-space projectors, a dipole correction and on a metal a finer mesh of k-points than the relaxations. Smearing is Gaussian, of 0.15 eV on a metal and otherwise 0.03, and energies are extrapolated to none. At each density, rigid molecules with extended chains were packed from random starts, the learned potential PET-MAD-S with D3 relaxed and varied the best of those, and DFT relaxed the lowest few. The free molecule is the lowest of up to four conformers, with its chain extended.", "known_errors": "This kind of calculation missed our marks against measured monolayers, each of which was compared at its measured density, or else at the one with the lowest energy per molecule. For 33 layers the change of work function was off by 0.5 to 0.6 eV (69 to 87%, by the functional), mostly too negative, which is about as poor as guessing one value. Only 8 of those were measured from a clean face, and there rev-vdW-DF2 was off by 0.4 eV (56%). The tilts of 22 were off by 23° (109%), mostly too large. The thicknesses of 13 were off by 18%, and the densities of 18 by 19%, both mostly too small. The energies are unchecked. A second, harder search of 55 random layers found a packing over 0.1 eV lower for 3 of them, by up to 0.3 eV (16%). It moved their changes of work function, which depend strongly on the packing, by about 0.14 eV (12%) on average, and by up to 1.6 eV. Finer k-points moved 16 layers' energies by at most 0.02 eV (0.3% on average). The layer is a perfect crystal with at most three molecules in its cell, on a flat face. So small a cell can space the heads unevenly, which overstates a layer's crowding. A real layer has disordered chains, domains and pinholes, and may rebuild the face, as thiolates do on Cu, Ag and Au by binding adatoms. The search started from the stated form of the head, with acidic protons free to move, so another form may be lower. No barrier to forming the layer, or to its falling apart, was calculated. The energies leave out the entropy that a gas loses on binding, and any solvent, so they don't by themselves say which density forms. ", "face": {"name": "bare TiN(100)", "made": "The slab was cut from the bulk crystal, with 4 atomic layers. The lowest 2 are held at the bulk's places. It keeps the lattice constants of r²SCAN+rVV10, and was relaxed again in each layer's own cell."}, "molecule": {"formula": "C₁₈H₃₈O₃S", "smiles": "OS(=O)(=O)CCCCCCCCCCCCCCCCCC", "R": "octadecyl"}, "equation": "R–SO₃H → RSO₃* + ½ H₂", "notation": "* marks what is on the face, and a negative energy is downhill from the clean face and the gas. A tilt is from the face's normal, and the thickness runs from the clean face's highest atom to each molecule's highest, both other than H, and is averaged over the cell's molecules. The change of work function is that of the vacuum level over the face, against that under the slab.", "layers": [{"molecules_per_nm²": 4.48, "area_per_molecule_Å²": 22.3, "molecules_in_the_cell": 2, "k_points": "6×6", "energy_of_the_equation_per_molecule_eV": {"rev-vdW-DF2": -4.09, "r²SCAN+rVV10": -4.47, "optB88-vdW": -4.94, "BEEF-vdW": -3.42}, "energy_per_area_in_rev-vdW-DF2_eV_per_nm²": -18.3, "change_of_work_function_eV": {"rev-vdW-DF2": 0.71, "r²SCAN+rVV10": 0.89, "optB88-vdW": 0.75, "BEEF-vdW": 0.86}, "work_function_of_the_clean_slab_eV": {"rev-vdW-DF2": 3.2, "r²SCAN+rVV10": 2.78, "optB88-vdW": 3.18, "BEEF-vdW": 3.14}, "tilt_of_each_tail_degrees": [40, 40], "thickness_Å": 20.8, "gauche_bonds_within_the_cell's_tails": 0, "each_molecule's_bonds_to_the_face_Å": ["O–Ti 2.07, O–Ti 2.09", "O–Ti 2.04, O–Ti 2.10"], "packings_relaxed_with_the_potential": 80, "DFT's_other_packings_above_it_eV_per_molecule": [0.14, 0.18]}, {"molecules_per_nm²": 3.74, "area_per_molecule_Å²": 26.8, "molecules_in_the_cell": 1, "k_points": "7×10", "energy_of_the_equation_per_molecule_eV": {"rev-vdW-DF2": -3.95, "r²SCAN+rVV10": -4.38, "optB88-vdW": -4.8, "BEEF-vdW": -3.06}, "energy_per_area_in_rev-vdW-DF2_eV_per_nm²": -14.7, "change_of_work_function_eV": {"rev-vdW-DF2": 1.06, "r²SCAN+rVV10": 1.22, "optB88-vdW": 1.1, "BEEF-vdW": 1.2}, "work_function_of_the_clean_slab_eV": {"rev-vdW-DF2": 3.2, "r²SCAN+rVV10": 2.8, "optB88-vdW": 3.2, "BEEF-vdW": 3.15}, "tilt_of_each_tail_degrees": [53], "thickness_Å": 17.1, "gauche_bonds_within_the_cell's_tails": 0, "each_molecule's_bonds_to_the_face_Å": ["O–Ti 2.07, O–Ti 2.08"], "packings_relaxed_with_the_potential": 80, "DFT's_other_packings_above_it_eV_per_molecule": [0.04, 0.04]}, {"molecules_per_nm²": 3.2, "area_per_molecule_Å²": 31.2, "molecules_in_the_cell": 2, "k_points": "5×6", "energy_of_the_equation_per_molecule_eV": {"rev-vdW-DF2": -4.06, "r²SCAN+rVV10": -4.41, "optB88-vdW": -4.86, "BEEF-vdW": -3.53}, "energy_per_area_in_rev-vdW-DF2_eV_per_nm²": -13.0, "change_of_work_function_eV": {"rev-vdW-DF2": 0.53, "r²SCAN+rVV10": 0.67, "optB88-vdW": 0.56, "BEEF-vdW": 0.66}, "work_function_of_the_clean_slab_eV": {"rev-vdW-DF2": 3.19, "r²SCAN+rVV10": 2.79, "optB88-vdW": 3.19, "BEEF-vdW": 3.15}, "tilt_of_each_tail_degrees": [55, 57], "thickness_Å": 15.9, "gauche_bonds_within_the_cell's_tails": 0, "each_molecule's_bonds_to_the_face_Å": ["O–Ti 2.05, O–Ti 2.18", "O–Ti 2.07, O–Ti 2.11"], "packings_relaxed_with_the_potential": 80, "DFT's_other_packings_above_it_eV_per_molecule": [0.03, 0.16]}], "between_the_densities": {"molecules_per_nm²_with_the_lowest_energy_per_molecule": {"rev-vdW-DF2": 4.48, "r²SCAN+rVV10": 4.48, "optB88-vdW": 4.48, "BEEF-vdW": 3.2}, "one_density_is_within_0.05_eV_of_the_lowest_in_every_method": false, "energy_of_each_added_molecule_eV": {"from 3.20 to 3.74 per nm²": {"rev-vdW-DF2": -3.3, "r²SCAN+rVV10": -4.2, "optB88-vdW": -4.4, "BEEF-vdW": -0.2}, "from 3.74 to 4.48 per nm²": {"rev-vdW-DF2": -4.8, "r²SCAN+rVV10": -4.9, "optB88-vdW": -5.7, "BEEF-vdW": -5.2}}, "note": "An added molecule's energy is a small difference between two layers, which magnifies their errors several times."}, "structure_of_one_layer": {"molecules_per_nm²": 4.48, "cell_Å": [[5.799, 3.314, 0.0], [-3.314, 5.799, 0.0], [0.0, 0.0, 54.0]], "atoms_Å": ["Ti -0.41 2.07 1.00 held", "N 1.66 2.49 1.00 held", "Ti 1.66 2.49 3.11 held", "N 3.73 2.90 3.11 held", "Ti 3.73 2.92 5.22", "N -0.00 -0.00 5.26", "Ti 0.01 0.01 7.37", "N 2.87 7.03 7.30", "Ti 1.24 4.56 1.00 held", "N 3.31 4.97 1.00 held", "Ti 3.31 4.97 3.11 held", "N -0.41 2.07 3.11 held", "Ti -0.41 2.07 5.24", "N 1.66 2.48 5.27", "Ti 1.66 2.50 7.38", "N -1.23 6.23 7.33", "Ti 2.90 7.04 1.00 held", "N -0.83 4.14 1.00 held", "Ti -0.83 4.14 3.11 held", "N 1.24 4.56 3.11 held", "Ti 1.24 4.53 5.23", "N 3.31 4.97 5.25", "Ti 3.32 4.96 7.35", "N 3.75 2.88 7.29", "Ti -1.24 6.21 1.00 held", "N 0.83 6.63 1.00 held", "Ti 0.83 6.63 3.11 held", "N 2.90 7.04 3.11 held", "Ti 2.92 7.04 5.23", "N -0.83 4.15 5.27", "Ti -0.85 4.14 7.40", "N -0.41 2.07 7.35", "Ti 3.73 2.90 1.00 held", "N 0.00 0.00 1.00 held", "Ti 0.00 0.00 3.11 held", "N -1.24 6.21 3.11 held", "Ti -1.27 6.22 5.23", "N 0.83 6.62 5.24", "Ti 0.83 6.62 7.23", "N 1.23 4.57 7.33", "O 2.67 9.04 9.43", "S 3.53 8.14 10.28", "O 2.72 7.22 11.06", "O 4.59 7.50 9.45", "C 4.38 9.22 11.42", "C 4.93 8.46 12.64", "C 5.91 9.34 13.41", "C 6.59 8.64 14.58", "C 7.55 9.56 15.33", "C 8.25 8.91 16.53", "C 9.17 9.87 17.28", "C 9.86 9.24 18.49", "C 10.78 10.20 19.25", "C 11.48 9.55 20.44", "C 12.40 10.50 21.21", "C 13.10 9.85 22.40", "C 14.02 10.80 23.16", "C 14.72 10.15 24.35", "C 15.64 11.11 25.11", "C 16.31 10.49 26.33", "C 17.26 11.45 27.05", "C 17.92 10.85 28.29", "H 3.65 9.99 11.69", "H 5.19 9.68 10.83", "H 5.44 7.55 12.30", "H 4.09 8.15 13.28", "H 5.38 10.24 13.80", "H 6.68 9.71 12.71", "H 5.83 8.23 15.28", "H 7.15 7.76 14.20", "H 8.31 9.95 14.63", "H 6.99 10.45 15.68", "H 7.49 8.51 17.22", "H 8.84 8.04 16.18", "H 8.58 10.75 17.62", "H 9.93 10.28 16.59", "H 10.45 8.36 18.15", "H 9.10 8.83 19.18", "H 10.19 11.07 19.59", "H 11.54 10.61 18.55", "H 10.72 9.14 21.13", "H 12.07 8.68 20.09", "H 11.81 11.38 21.56", "H 13.16 10.91 20.51", "H 12.33 9.45 23.09", "H 13.68 8.98 22.05", "H 13.44 11.68 23.51", "H 14.78 11.20 22.47", "H 13.95 9.75 25.05", "H 15.30 9.27 24.01", "H 15.07 12.00 25.42", "H 16.42 11.48 24.42", "H 16.87 9.58 26.03", "H 15.54 10.14 27.04", "H 18.03 11.80 26.34", "H 16.69 12.36 27.35", "H 18.51 9.95 28.02", "H 17.17 10.55 29.04", "H 18.61 11.56 28.77", "O 3.31 4.74 9.38", "S 2.33 3.95 10.20", "O 1.23 4.75 10.67", "O 1.89 2.71 9.46", "C 3.27 3.35 11.58", "C 3.99 4.47 12.33", "C 4.66 3.89 13.59", "C 5.52 4.89 14.34", "C 6.20 4.27 15.57", "C 7.11 5.23 16.33", "C 7.81 4.57 17.52", "C 8.74 5.51 18.28", "C 9.44 4.85 19.47", "C 10.36 5.80 20.23", "C 11.06 5.15 21.42", "C 11.98 6.11 22.18", "C 12.68 5.46 23.38", "C 13.61 6.41 24.14", "C 14.28 5.75 25.34", "C 15.21 6.68 26.12", "C 15.89 6.01 27.32", "C 16.81 6.95 28.09", "H 3.98 2.61 11.19", "H 2.53 2.85 12.22", "H 3.28 5.27 12.60", "H 4.74 4.93 11.66", "H 5.27 3.01 13.30", "H 3.87 3.50 14.27", "H 6.30 5.30 13.66", "H 4.91 5.76 14.65", "H 5.42 3.88 16.25", "H 6.78 3.39 15.25", "H 7.88 5.64 15.64", "H 6.53 6.10 16.68", "H 8.39 3.69 17.16", "H 7.05 4.16 18.21", "H 8.16 6.39 18.63", "H 9.50 5.91 17.59", "H 10.02 3.98 19.12", "H 8.68 4.45 20.16", "H 11.13 6.20 19.53", "H 9.78 6.68 20.58", "H 11.64 4.28 21.08", "H 10.30 4.75 22.12", "H 12.75 6.51 21.49", "H 11.40 6.99 22.52", "H 13.26 4.58 23.04", "H 11.91 5.06 24.07", "H 14.38 6.80 23.45", "H 13.03 7.29 24.48", "H 14.85 4.87 25.00", "H 13.50 5.36 26.03", "H 14.64 7.57 26.47", "H 15.99 7.08 25.44", "H 15.11 5.61 27.99", "H 16.46 5.13 26.96", "H 16.25 7.81 28.50", "H 17.60 7.35 27.44", "H 17.30 6.44 28.94"]}, "run_times": ["rev-vdW-DF2 relaxation of a molecule in VASP, with the learned potential PET-MAD-S choosing the steps, 3 runs (60 atoms): 833 to 1,070 s each on 32 vCPUs (AMD EPYC).", "single points of a molecule in VASP, in rev-vdW-DF2, optB88-vdW, BEEF-vdW (60 atoms): 626 s on 32 vCPUs (AMD EPYC).", "single points of a molecule in VASP, in r²SCAN+rVV10 (60 atoms): 760 s on 32 vCPUs (AMD EPYC).", "rev-vdW-DF2 relaxation of a molecule in VASP, with the learned potential PET-MAD-S choosing the steps (2 atoms): 160 s on 8 vCPUs (AMD EPYC).", "single points of a molecule in VASP, in rev-vdW-DF2, optB88-vdW, BEEF-vdW (2 atoms): 206 s on 8 vCPUs (AMD EPYC).", "single points of a molecule in VASP, in r²SCAN+rVV10 (2 atoms): 183 s on 8 vCPUs (AMD EPYC).", "search over packings with the learned potential PET-MAD-S and D3, 2 runs (158 to 174 atoms): 1,421 to 1,658 s each on 32 vCPUs (AMD EPYC).", "rev-vdW-DF2 relaxation in VASP, with the learned potential PET-MAD-S choosing the steps, 12 runs (56 to 174 atoms): 2,529 to 17,948 s each on 32 vCPUs (AMD EPYC, Intel Xeon).", "rev-vdW-DF2 relaxation in VASP, with the learned potential PET-MAD-S choosing the steps, 5 runs (24 to 40 atoms): 1,710 to 5,015 s each on 16 vCPUs (AMD EPYC, Intel Xeon).", "single points in VASP, in rev-vdW-DF2, optB88-vdW, BEEF-vdW, 5 runs (56 to 174 atoms): 3,050 to 11,169 s each on 32 vCPUs (AMD EPYC).", "single points in VASP, in rev-vdW-DF2, optB88-vdW, BEEF-vdW, 3 runs (24 to 40 atoms): 2,471 to 5,021 s each on 16 vCPUs (AMD EPYC, Intel Xeon).", "single points in VASP, in r²SCAN+rVV10, 6 runs (24 to 174 atoms): 4,100 to 25,798 s each on 32 vCPUs (AMD EPYC, Intel Xeon).", "single points in VASP, in rev-vdW-DF2, with spin, 3 runs (83 to 174 atoms): 1,095 to 3,584 s each on 32 vCPUs (AMD EPYC).", "search over packings with the learned potential PET-MAD-S and D3 (83 atoms): 505 s on 16 vCPUs (AMD EPYC)."]}